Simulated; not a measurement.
{"film": "amorphous InGaZnO₄ of low density (4.75 g/cm³)", "defect": "an oxygen vacancy", "series": "Oxygen vacancies in amorphous InGaZnO₄ of low density (4.75 g/cm³), from site to site", "method": "Plane-wave PAW DFT in our DFT code, at the one k-point (¼, ¼, ¼) and at the film's own fixed lattice. r²SCAN found the structures, with the middle of a smooth cutoff at 330 eV in the searches and then at 540 eV. HSE06, DD-PBE0 and HISS are single points at those structures, at 510 eV. DD-PBE0 has 1/ε∞ = 0.337 of exact exchange, by the film's calculated ε∞, and HISS is a double range-separated hybrid. An even number of electrons was relaxed without spin, and then tested for a lower magnetic state in r²SCAN, but in the hybrids only at saddles with a narrow gap. \"HSE06, relaxed\" is no single point, but has each structure converged again in HSE06. At each charge DFT relaxed starting structures about the site, and for a full shell that stayed there a learned potential proposed more. The lowest form at the site was taken, which needn't be the lowest in the cell. Where hops were searched, it then settled, step by step, into any lower minimum that it reaches with its electrons kept, either over less than 0.2 eV or, if that minimum is no hop away, by a way no higher than its lowest hop. Values are for the settled form unless they say otherwise. A vacancy lies at that O site of the perfect film which is left over when all O are matched to those by the least movement, so it can move while trapped electrons stay on some of the same metals. An ionised one often settles at another site, and its main level then includes that move. Annealing, which wasn't done, would let an ionised one find lower sites and the glass close up further about it, and so raise its levels. A hop moves an O or H by over 1.5 Å to another site, or changes what an H is bonded to. It keeps any trapped electrons at every minimum and saddle on its way, and in r²SCAN has a barrier back of at least 0.15 eV. Its barrier is r²SCAN's highest saddle over the start, with no zero-point energy or correction for images. Where it has several, those within 0.1 eV of that one were tested too, and some lower ones, as where its prefactor is large. Its rate adds the waiting time over any of them that lengthens the wait by a quarter or more in some method. An untested one may still be the slowest. A rate is along that one way, and counts no time in any minimum but the start. A hop's end may fall further. A single hop may be undone, so these aren't the activation energies of diffusion. Climbing-image nudged elastic bands (NEBs) ran towards the likeliest neighbouring minima. A saddle was sought at each hump, and any that converged was relaxed down both sides, until saddles, or NEBs with no hump, joined the two ends, or a few rounds had run. The lowest hops found are given, with each sort of end in turn. Rates are from harmonic transition-state theory with quantum modes and no thermal expansion, times Skodje and Truhlar's tunnelling factor for a parabolic barrier. A prefactor is one saddle's rate divided by exp(−barrier/kT), so it includes the zero-point energy, which the barrier leaves out. Every method's rate has r²SCAN's prefactor, in which any other mode within 15 cm⁻¹ of zero counts as 15. The modes are the whole cell's, at the lower cutoff. Structures and charges are r²SCAN's. In, Ga and Zn count as bonded to O within 2.65, 2.35 and 2.5 Å, and to H within 2.45, 2.2 and 2.25. A bond to O is broken or made if it passes that by 0.15 Å on both sides. Coordinates are in Å from the O, the vacant site, the H or the middle of two H.", "film's_making": "The film is modelled by 8 cubic, periodic and stoichiometric cells of 168 atoms, with no surface and no hydrogen of their own. A learned potential cooled each from a melt, at 10 K/ps from 1,900 to 700 K, in a swollen box that it then released, which left it less dense, with wider voids. r²SCAN relaxed the cells to zero pressure, though a cube keeps a shear stress of about 1 GPa, and aged them: it put a vacancy (neutral, and +2) or a proton at each O, or a hydride beside each metal atom, relaxed, undid that and relaxed again, and kept any form that was over 0.04 eV lower with no O–O or metal–metal bond. A wider search can still find lower ones. A sputtered or ALD film isn't made so, and its structure may differ.", "known_errors": "At 34 sites r²SCAN's search was repeated with twice the effort and another seed. Of their 50 lowest barriers, 37 stayed within 0.05 eV. The rest moved by a median of 24%, and three several-fold, mostly as the defect began in another form. At the full cutoff and with opposite finite differences, 12 hops' r²SCAN prefactors moved by 0.08 of a decade (root mean square; 20%), but the harmonic approximation itself wasn't tested. Converged again in cells eight times as large, in r²SCAN at the lower cutoff, 61 barriers moved by 0.10 eV (root mean square; 12% of their mean), and most where the defect rearranges the film widely. Nine more had saddles whose filled level lay over r²SCAN's conduction edge or within 0.3 eV of it, and at least four of those ionised. Even with their electrons kept at the defect, the nine fell by 25% on average (17% in HSE06 at those structures), and two by over 75%. At the same structures, 31 r²SCAN barriers differed in VASP by 0.05 eV (root mean square; 6%). Against the RPA at the same structures, 36 barriers of defects with H were on average 12% lower in r²SCAN, and 7 to 8% in HSE06 and DD-PBE0, while HISS's scattered by 12%. For 24 of bare vacancies, the root mean square difference was 5% in HSE06 and DD-PBE0, 10% in r²SCAN and 14% in HISS. ", "lab_check": "We found no measured barrier or rate that is known to be this defect's, so these values are unchecked. Models of films' anneals and transistors' drift that were built on like calculations have missed their tests against measurements.", "cell": {"atoms": "In24 Ga24 Zn24 O96", "side_Å": 13.65, "film's_density_g/cm³": 4.75}, "site": "cell 3, site 135 (In2Ga), an O that was chosen at random, apart from its cell's others", "charges": [{"charge": "+2", "start": {"vacant_O_site_in_the_perfect_film": {"its_metals_(and_how_many_O_each_has)": "Ga at 1.84 Å (4 O), In at 2.06 Å (4 O), In at 2.10 Å (4 O)", "Bader_charge_e": -1.29, "electron's_potential_energy_over_the_mean_at_O_eV": -0.14}}, "search": "10 relaxations at neighbouring places, 52 NEBs and 53 saddles", "hops": [{"hop": "the vacancy moves", "saddles_on_the_way": 3, "at_the_highest": "a rearrangement on the way", "film's_change": {"furthest_move": "O by 2.55 Å", "move_over_0.5_Å": "19 O, 2 Ga, 4 In and 8 Zn", "bonds_broken": "7 In–O, 1 Ga–O and 8 Zn–O", "bonds_made": "3 In–O, 1 Ga–O and 9 Zn–O"}, "saddle": {"its_unstable_mode_moves_most": "O", "moving_O's_metals": "In at 1.96 Å (4 O), In at 2.17 Å (5 O), Ga at 2.25 Å (5 O)", "atoms_within_3.5_Å_of_the_moving_O_xyz": "O 0.00 0.00 0.00; In 1.45 -0.34 -1.27; In -1.46 0.75 1.42; Ga 0.02 -2.05 0.92; O -1.38 -1.28 1.72; O 1.83 -2.02 0.31; Zn -0.90 2.64 -1.06; O -2.32 1.91 -0.08; O 0.33 -0.36 -3.13; O -0.32 2.10 2.52", "imaginary_wavenumber_cm⁻¹": 129}, "end": {"metals_about_the_emptied_site": "InGaZn"}, "end_over_the_start_eV": {"r²SCAN": 1.44, "HSE06": 1.47, "DD-PBE0": 1.47, "HISS": 1.45, "HSE06, relaxed": 1.48}, "barrier_eV": {"r²SCAN": 1.65, "HSE06": 1.68, "DD-PBE0": 1.63, "HISS": 1.57, "HSE06, relaxed": 1.69}, "barrier's_range_across_methods": {"eV": 0.12, "percent_of_their_mean": 7}, "zero-point_change_eV": 0.03, "other_saddles_that_slow_it": [{"over_r²SCAN's_highest_eV": {"r²SCAN": -0.08, "HSE06": -0.1, "DD-PBE0": -0.06, "HISS": -0.04}, "imaginary_wavenumber_cm⁻¹": 75, "zero-point_change_eV": 0.03, "prefactor_THz": {"100 °C": 1.4, "250 °C": 1.7, "400 °C": 1.9}}], "rates": {"100 °C": {"prefactor_THz": 9.5, "log10_of_the_rate_per_second": {"r²SCAN": -9.4, "HSE06": -9.9, "DD-PBE0": -9.3, "HISS": -8.8, "HSE06, relaxed": -10.0}, "range_in_decades": 1.2}, "250 °C": {"prefactor_THz": 13.0, "log10_of_the_rate_per_second": {"r²SCAN": -3.1, "HSE06": -3.4, "DD-PBE0": -3.0, "HISS": -2.7, "HSE06, relaxed": -3.4}, "range_in_decades": 0.8}, "400 °C": {"prefactor_THz": 15.0, "log10_of_the_rate_per_second": {"r²SCAN": 0.4, "HSE06": 0.2, "DD-PBE0": 0.4, "HISS": 0.7, "HSE06, relaxed": 0.1}, "range_in_decades": 0.6}}, "notes": ["Its rates count the other saddle given too, while the barrier and the prefactor beside them are those of r²SCAN's highest alone. A height over it is from single points at both saddles, as the search left them, with spin tested only at a narrow gap. Relaxed HSE06 takes HSE06's."]}, {"hop": "the vacancy moves", "saddles_on_the_way": 2, "film's_change": {"furthest_move": "O by 2.02 Å", "move_over_0.5_Å": "10 O, 5 Zn and 4 In", "bonds_broken": "7 In–O, 1 Ga–O and 3 Zn–O", "bonds_made": "2 In–O and 6 Zn–O"}, "saddle": {"its_unstable_mode_moves_most": "O", "moving_O's_metals": "In at 1.96 Å (4 O), In at 2.19 Å (5 O), Ga at 2.31 Å (4 O)", "atoms_within_3.5_Å_of_the_moving_O_xyz": "O 0.00 0.00 0.00; In 1.54 -0.29 -1.18; In -1.28 0.73 1.61; Ga 0.23 -2.06 1.03; O -0.84 -1.20 2.15; Zn -0.67 2.51 -0.88; O 2.02 -1.91 0.53; O -2.14 1.92 0.13; O 0.44 -0.33 -3.03; O -0.21 2.15 2.67", "imaginary_wavenumber_cm⁻¹": 184}, "end": {"metals_about_the_emptied_site": "In2Zn"}, "end_over_the_start_eV": {"r²SCAN": 1.38, "HSE06": 1.4, "DD-PBE0": 1.31, "HISS": 1.29, "HSE06, relaxed": 1.41}, "barrier_eV": {"r²SCAN": 1.93, "HSE06": 1.91, "DD-PBE0": 1.84, "HISS": 1.77, "HSE06, relaxed": 1.92}, "barrier's_range_across_methods": {"eV": 0.16, "percent_of_their_mean": 9}, "zero-point_change_eV": 0.05, "rates": {"100 °C": {"prefactor_THz": 8.2, "log10_of_the_rate_per_second": {"r²SCAN": -13.2, "HSE06": -12.9, "DD-PBE0": -12.0, "HISS": -11.0, "HSE06, relaxed": -13.1}, "range_in_decades": 2.2}, "250 °C": {"prefactor_THz": 12.0, "log10_of_the_rate_per_second": {"r²SCAN": -5.5, "HSE06": -5.3, "DD-PBE0": -4.7, "HISS": -4.0, "HSE06, relaxed": -5.4}, "range_in_decades": 1.6}, "400 °C": {"prefactor_THz": 14.0, "log10_of_the_rate_per_second": {"r²SCAN": -1.3, "HSE06": -1.1, "DD-PBE0": -0.6, "HISS": -0.1, "HSE06, relaxed": -1.2}, "range_in_decades": 1.2}}}, {"hop": "the vacancy moves", "saddles_on_the_way": 2, "at_the_highest": "a rearrangement on the way", "film's_change": {"furthest_move": "O by 2.74 Å", "move_over_0.5_Å": "35 O, 13 Zn, 8 In and 7 Ga", "bonds_broken": "8 In–O, 2 Ga–O and 14 Zn–O", "bonds_made": "7 In–O, 4 Ga–O and 16 Zn–O"}, "saddle": {"its_unstable_mode_moves_most": "O", "moving_O's_metals": "Zn at 1.91 Å (4 O), Zn at 2.10 Å (4 O), In at 2.17 Å (5 O), In at 2.65 Å (5 O)", "atoms_within_3.5_Å_of_the_moving_O_xyz": "O 0.00 0.00 0.00; Zn 0.96 0.55 -1.56; Zn -1.97 0.31 0.68; In -0.30 -2.12 0.36; In 0.46 2.37 1.09; O -1.71 -1.40 1.66; O -0.62 0.03 -2.71; O -1.50 1.85 1.68; O 2.17 -1.15 -1.61; Zn 0.23 -1.77 -2.59; O 0.99 1.35 2.78; O 1.68 -2.63 0.95; O -3.20 0.02 -0.81; Ga 2.89 -1.60 0.01; O 3.17 -0.09 1.03; O 2.25 1.92 -1.53; Ga -2.45 -0.10 -2.47", "imaginary_wavenumber_cm⁻¹": 37}, "end": {"metals_about_the_emptied_site": "In2Zn"}, "end_over_the_start_eV": {"r²SCAN": -0.03, "HSE06": 0.16, "DD-PBE0": 0.19, "HISS": 0.31, "HSE06, relaxed": 0.18}, "barrier_eV": {"r²SCAN": 2.03, "HSE06": 2.32, "DD-PBE0": 2.37, "HISS": 2.46, "HSE06, relaxed": 2.34}, "barrier's_range_across_methods": {"eV": 0.43, "percent_of_their_mean": 19}, "zero-point_change_eV": -0.01, "rates": {"100 °C": {"prefactor_THz": 13.0, "log10_of_the_rate_per_second": {"r²SCAN": -14.3, "HSE06": -18.3, "DD-PBE0": -19.0, "HISS": -20.2, "HSE06, relaxed": -18.5}, "range_in_decades": 5.8}, "250 °C": {"prefactor_THz": 13.0, "log10_of_the_rate_per_second": {"r²SCAN": -6.5, "HSE06": -9.3, "DD-PBE0": -9.8, "HISS": -10.6, "HSE06, relaxed": -9.4}, "range_in_decades": 4.2}, "400 °C": {"prefactor_THz": 13.0, "log10_of_the_rate_per_second": {"r²SCAN": -2.1, "HSE06": -4.3, "DD-PBE0": -4.7, "HISS": -5.3, "HSE06, relaxed": -4.4}, "range_in_decades": 3.2}}}]}, {"charge": "0", "start": {"vacant_O_site_in_the_perfect_film": {"its_metals_(and_how_many_O_each_has)": "Ga at 1.84 Å (4 O), In at 2.06 Å (4 O), In at 2.10 Å (4 O)", "Bader_charge_e": -1.29, "electron's_potential_energy_over_the_mean_at_O_eV": -0.14}}, "search": "11 relaxations at neighbouring places, 24 NEBs and 27 saddles", "ionising": "It can give electrons to the conduction band. In r²SCAN the lowest such way found has its top 0.66 eV over the start. That is only an upper bound, and has no rate, since the band lies well over its true edge at this k-point. That way is lower than any hop that was found at this charge, so in r²SCAN it would probably ionise first.", "hops": [{"hop": "the vacancy moves", "saddles_on_the_way": 1, "film's_change": {"furthest_move": "O by 2.95 Å", "move_over_0.5_Å": "2 O and 1 In", "bonds_broken": "1 Ga–O and 2 Zn–O", "bonds_made": "1 In–O and 2 Ga–O"}, "saddle": {"its_unstable_mode_moves_most": "O", "moving_O's_metals": "Ga at 1.89 Å (4 O), Zn at 2.02 Å (4 O), In at 2.14 Å (3 O)", "atoms_within_3.5_Å_of_the_moving_O_xyz": "O 0.00 0.00 0.00; Ga -0.31 1.19 1.43; Zn -1.49 -1.22 0.60; In -1.26 0.66 -1.60; O -1.17 -0.15 2.37; O 1.47 1.66 1.58; O 2.15 -0.32 -1.71; O -2.34 -1.04 -1.12; In 2.64 0.97 -0.04; Ga 2.17 -1.88 -0.67; O 2.96 -1.03 0.73; In -0.11 3.11 -0.87; O -1.22 -2.92 1.43; O 1.94 2.68 -1.06", "imaginary_wavenumber_cm⁻¹": 30}, "end": {"trapped_electrons": {"of_the_highest_filled_level": "In with 3 O has 37% (and gains 0.74 e)"}, "metals_about_the_emptied_site": "InGaZn"}, "end_over_the_start_eV": {"r²SCAN": 0.12, "HSE06": 0.22, "DD-PBE0": 0.41, "HISS": 0.43, "HSE06, relaxed": 0.18}, "barrier_eV": {"r²SCAN": 1.27, "HSE06": 1.3, "DD-PBE0": 1.35, "HISS": 1.43, "HSE06, relaxed": 1.3}, "barrier's_range_across_methods": {"eV": 0.16, "percent_of_their_mean": 12}, "zero-point_change_eV": 0.0, "rates": {"100 °C": {"prefactor_THz": 2.7, "log10_of_the_rate_per_second": {"r²SCAN": -4.8, "HSE06": -5.1, "DD-PBE0": -5.7, "HISS": -6.9, "HSE06, relaxed": -5.1}, "range_in_decades": 2.1}, "250 °C": {"prefactor_THz": 2.7, "log10_of_the_rate_per_second": {"r²SCAN": 0.1, "HSE06": -0.1, "DD-PBE0": -0.5, "HISS": -1.4, "HSE06, relaxed": -0.1}, "range_in_decades": 1.5}, "400 °C": {"prefactor_THz": 2.7, "log10_of_the_rate_per_second": {"r²SCAN": 2.9, "HSE06": 2.7, "DD-PBE0": 2.4, "HISS": 1.7, "HSE06, relaxed": 2.7}, "range_in_decades": 1.2}}, "notes": ["At the end, in r²SCAN, HSE06 and HISS, the highest filled level lies over the conduction edge or within 0.3 eV of it, so in a larger cell the band may take its electrons."]}]}], "note_on_the_runs": "A run of rough relaxations has up to four, with the time of all and the steps of the longest.", "run_times": ["rough r²SCAN relaxations of a search, in our DFT code, 6 runs (167 atoms): 195 to 421 s each on 8 vCPUs (AMD EPYC).", "rough r²SCAN bands, with their saddles and descents, in our DFT code, 76 runs (167 atoms): 110 to 2,470 s each on 8 vCPUs (AMD EPYC, Intel Xeon).", "r²SCAN saddle search and single point, in our DFT code, 5 runs (167 atoms): 286 to 522 s each on 8 vCPUs (AMD EPYC).", "single points in HSE06, DD-PBE0, HISS, with the search for lower states, in our DFT code, 8 runs (167 atoms): 39 to 60 s each on one H200.", "HSE06 saddle search and single point, in our DFT code, 2 runs (167 atoms): 34 to 36 s each on one H200.", "r²SCAN relaxation and single point, in our DFT code, 4 runs (167 atoms): 228 to 965 s each on 8 vCPUs (AMD EPYC).", "HSE06 relaxation and single point, in our DFT code, 4 runs (167 atoms): 20 to 34 s each on one H200.", "the whole cell's rough r²SCAN force constants, by finite differences, in our DFT code, 6 runs (167 atoms): 164 to 222 s each on one H200.", "HSE06 saddle search and single point, in our DFT code, 2 runs (167 atoms): 33 to 83 s each on one H100.", "the whole cell's rough r²SCAN force constants, by finite differences, in our DFT code (167 atoms): 206 s on one H100.", "single points in r²SCAN, HSE06, DD-PBE0, HISS, with the search for lower states, in our DFT code, 2 runs (167 atoms): 42 to 43 s each on one H100."]}